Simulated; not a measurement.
{"reaction": "Ta(OH)3Cl2 + H2O → Ta(OH)4Cl + HCl", "what": "Protolysis in the gas: the OH of H2O takes the place of Cl on Ta, and that leaves with its H.", "about": "One reaction of two uncharged molecules in the gas. The first is a precursor for atomic layer or chemical vapour deposition, a fragment of one or the product of its earlier exchanges, and the other a co-reactant, etchant, by-product or radical that it may meet. Such reactions run where doses overlap, and are only analogues of those on a surface. The reaction was listed by rule, so the same pair may react faster in another way, and its molecules may never have been made. Each is taken as a monomer, though some, such as BH3 and many of Al's, dimerise. Formulas show which atoms are joined, and no multiple bonds.", "method": {"program": "PySCF 2.15.1, in Gaussian basis sets with density fitting. Elements beyond Kr have scalar-relativistic core potentials, and lighter ones no relativity.", "search": "The learned potential OrbMol-v2 searched each molecule's shapes, conformers and spins. It sought the path from random guesses with the bonds half made, and by drawing the free molecules together, and followed each saddle down on both sides. Isomers of one complex are taken to interconvert freely.", "structures": "The lowest few forms of each molecule and the lowest path's saddles were relaxed in ωB97X-D3(BJ), in def2-TZVP with def2-SVP on C and H. So were that path's intermediates, and the reactants' complex and the deepest one where the potential binds them by over 34 kJ/mol, in one whole spin. That functional also gave the harmonic vibrations (by finite differences), the dipoles, the Mayer bond orders and the Hirshfeld charges, whose free atoms are spherical, spin-restricted Hartree–Fock ones.", "energies": "Single points on those structures in def2-TZVPD, with no counterpoise correction. ωB97M-V is the main method, and each molecule has the spin that is lowest in it. Open shells are unrestricted, and so is a singlet saddle, pair's complex or molecule with a partly filled d shell, where ωB97X-D3(BJ) finds that lower. Those states were tested for stability only in that functional, from which the others start. The d⁰ molecules of Cr, Ru and Os were tested too, unless a doubt says otherwise, but are taken as open shells only where all four functionals prefer that by 8 kJ/mol or more, since exact exchange favours it. Other singlet molecules are restricted and untested. r²SCAN has no exact exchange, and usually puts barriers too low. Spin–orbit coupling is left out, but for the levels of free O, OH and halogen atoms, which are from separate first-order PBE0 runs in our DFT code.", "CCSD(T)": "On restricted Hartree–Fock orbitals with a frozen core, in def2-TZVPP, plus MP2's change on going to def2-QZVPP. It isn't extrapolated to a complete basis. Transition metals' outer s and p shells, and the d shells of Ga to Br and In to I, are correlated in these valence bases with no counterpoise correction, which overbinds their saddles and complexes (by up to 26 kJ/mol, or 39%, in a few tests in MP2).", "thermal_terms": "Ideal gases at 1 bar, of rigid rotors with unscaled harmonic vibrations, each in one conformer. The entropy of modes under about 100 cm⁻¹ is damped by Grimme's formula. All the methods share these terms.", "rates": "Transition-state theory from the free reactants over each saddle, with Eckart's tunnelling. That is in series with their meeting, as hard spheres 5 Å across, and with the products' parting, by detailed balance with such a meeting (or for a single product, with its falling apart at kT/h). They're forward rates, in the limit of high pressure, with any complex in a steady state. An error of 10 kJ/mol changes one eightfold at 300 °C. The shared entropies' error can be tenfold too, and isn't in the spread."}, "known_errors": ["Against measurements on small molecules, ωB97M-V missed three of our five marks. Its reaction enthalpies are off by 7 kJ/mol on average (8%) in 27 cases with no transition metal, which passed, and by 20 (24%) in 14 with one, which missed. Its 16 rates of abstraction are off threefold on average, which passed. Its 12 other rates are off twentyfold, and their changes between like cases by 106%, which missed. The worst are its only two of transition metals: Ti(NMe2)4 with NH3 is ten million times too slow, for no known reason, and Fe(CO)4 with H2, which changes spin, 20,000 times too fast. Its 20 activation energies are off by 7 kJ/mol (42%), which missed. In that order CCSD(T), which lacks that Ti case, is off by 6%, 16%, elevenfold, eightfold and 21%. Four more cases have no calculated rate. Nearly all the rates are of silanes and germanes, and none is of Mo, W, Ru, Rh or Ir, nor of an exchange between centres, a silylation, an addition to an oxo or a transfer of O.", "In 47 random cases with a rate, most of them small, a separate search from other random starts gave one over ten times higher in 1 (2%), by 300,000 times, and over ten times lower in 2.", "DFT refines only the potential's lowest saddle for a stage, unless that fails. "], "molecules": {"Ta(OH)3Cl2": {"spin": "singlet", "reacting_bonds": ["Ta–Cl 2.40 Å, order 0.95"], "charges_e": ["Ta +0.80"], "dipole_D": 2.68, "symmetry_number": 1}, "H2O": {"spin": "singlet", "reacting_bonds": ["H–O 0.96 Å, order 1.00"], "dipole_D": 2.05, "symmetry_number": 2}, "Ta(OH)4Cl": {"search": "This form is from a further search, which started from a like molecule's form. It's 5 kJ/mol under the first search's in ωB97M-V, from which the path was sought.", "spin": "singlet", "reacting_bonds": ["Ta–O 1.90 Å, order 1.16"], "charges_e": ["Ta +0.86"], "dipole_D": 1.47, "symmetry_number": 3}, "HCl": {"spin": "singlet", "reacting_bonds": ["H–Cl 1.28 Å, order 0.99"], "dipole_D": 1.26, "symmetry_number": 1}}, "reaction_enthalpy_at_298_K_kJ_mol": {"ωB97M-V": 2.6, "PW6B95-D3(BJ)": 8.6, "PBE0-D3(BJ)": 10.4, "r²SCAN-D4": 6.7, "CCSD(T)": 3.7, "range": "7.8 kJ/mol, of values near zero", "signs": "agree"}, "of_which_zero_point_kJ_mol": -6.8, "reaction_entropy_at_298_K_J_mol_K": -13.6, "ωB97M-V_reaction_free_energy_at_1_bar_kJ_mol": {"100 °C": 7.4, "200 °C": 8.3, "300 °C": 9.0, "400 °C": 9.4}, "paths": [{"whole_spin": "singlet", "tries": 408, "path": "The lowest that one search found. A lower one may exist.", "another_search": "Those tries were in two searches, and the other's path is 0.5 powers of ten slower at 300 °C in ωB97M-V.", "stages": [{"saddle_between": "the reactants' complex and the products' complex, by descents in DFT", "imaginary_mode_cm-1": "176i", "enthalpy_over_the_free_reactants_at_298_K_kJ_mol": {"ωB97M-V": 1.5, "PW6B95-D3(BJ)": 6.0, "PBE0-D3(BJ)": 2.3, "r²SCAN-D4": -7.0, "CCSD(T)": 3.8, "range": "13.0 kJ/mol, of values near zero", "signs": "differ"}, "of_which_zero_point_kJ_mol": -2.7, "entropy_at_298_K_J_mol_K": -150.5, "parting": ["Ta–Cl 2.91 Å, order 0.31", "H–O 1.56 Å, order 0.17"], "forming": ["Ta–O 2.03 Å, order 0.84", "H–Cl 1.36 Å, order 0.78"], "charge_on_the_first_reactants_atoms_e": 0.05, "structure_Å": "Ta 0.00 0.00 0.00; Cl 0.77 0.30 2.79; Cl -0.58 -2.25 0.60; O -1.65 0.63 0.65; H -2.16 0.59 1.46; O 0.86 1.67 -0.17; H 1.79 1.91 -0.16; O -0.32 -0.29 -1.83; H -0.88 -1.00 -2.16; O 1.87 -0.67 0.40; H 1.63 -0.23 1.88; H 1.95 -1.63 0.41"}], "lowest_complexes_found": [{"what": "the reactants' complex", "enthalpy_over_the_free_reactants_at_298_K_kJ_mol": {"ωB97M-V": -63.6, "PW6B95-D3(BJ)": -58.0, "PBE0-D3(BJ)": -58.1, "r²SCAN-D4": -63.0, "range": "5.6 kJ/mol, 9% of their mean size", "signs": "agree"}, "entropy_at_298_K_J_mol_K": -135.6, "parting": ["Ta–Cl 2.42 Å, order 0.91", "H–O 0.97 Å, order 0.94"], "forming": ["Ta–O 2.33 Å, order 0.36", "H–Cl 2.48 Å, order 0.04"], "charge_on_the_first_reactants_atoms_e": -0.19}, {"what": "an intermediate that of the reacting bonds has only the old H–O and the new Ta–O, off the path that was found", "enthalpy_over_the_free_reactants_at_298_K_kJ_mol": {"ωB97M-V": -2.3, "PW6B95-D3(BJ)": 2.5, "PBE0-D3(BJ)": -6.4, "r²SCAN-D4": -12.1, "range": "14.6 kJ/mol, of values near zero", "signs": "differ"}, "entropy_at_298_K_J_mol_K": -149.1, "parting": ["Ta–Cl 3.52 Å, order 0.15", "H–O 1.05 Å, order 0.73"], "forming": ["Ta–O 2.17 Å, order 0.53", "H–Cl 1.81 Å, order 0.32"], "charge_on_the_first_reactants_atoms_e": -0.12}]}], "rates": {"°C": [100, 200, 300, 400], "log10_rate_constant_cm3_per_molecule_and_s": {"ωB97M-V": [-14.5, -14.2, -14.0, -13.9], "PW6B95-D3(BJ)": [-15.1, -14.7, -14.5, -14.2], "PBE0-D3(BJ)": [-14.6, -14.3, -14.1, -14.0], "r²SCAN-D4": [-13.3, -13.3, -13.3, -13.2], "CCSD(T)": [-14.8, -14.5, -14.3, -14.1], "range": [1.8, 1.4, 1.2, 1.0]}, "ωB97M-V_log10_chance_per_collision": [-5.2, -5.0, -4.9, -4.7], "ωB97M-V_limited_at_300_°C_by": "a saddle", "ωB97M-V_tunnelling_factor_at_the_highest_saddle": [1.0, 1.0, 1.0, 1.0]}, "run_times": ["search over shapes, conformers and spins, with the learned potential OrbMol-v2, 4 runs (2 to 10 atoms): 10 to 41 s each on 4 vCPUs (AMD EPYC, Intel Xeon).", "ωB97X-D3(BJ) relaxations and vibrations, and single points in four functionals, in PySCF, 3 runs (9 to 10 atoms): 502 to 1,527 s each on 8 vCPUs (AMD EPYC, Intel Xeon).", "ωB97X-D3(BJ) relaxations and vibrations, and single points in four functionals, in PySCF, 2 runs (2 to 3 atoms): 8 to 18 s each on 4 vCPUs (AMD EPYC).", "search for a reaction's path, with the learned potential OrbMol-v2, 2 runs (12 atoms): 359 to 884 s each on 16 vCPUs (AMD EPYC).", "ωB97X-D3(BJ) saddle search and vibrations, and single points in four functionals, in PySCF, 3 runs (12 atoms): 1,985 to 2,682 s each on 8 vCPUs (AMD EPYC, Intel Xeon).", "ωB97X-D3(BJ) relaxation of a complex, its vibrations, and single points in four functionals, in PySCF, 3 runs (12 atoms): 648 to 980 s each on 8 vCPUs (AMD EPYC, Intel Xeon).", "CCSD(T) in a triple-zeta basis, and MP2 in that and a quadruple-zeta one, in PySCF, 5 runs (9 to 12 atoms): 787 to 2,004 s each on 16 vCPUs (AMD EPYC, Intel Xeon).", "CCSD(T) in a triple-zeta basis, and MP2 in that and a quadruple-zeta one, in PySCF, 2 runs (2 to 3 atoms): 4 to 5 s each on 4 vCPUs (AMD EPYC)."]}